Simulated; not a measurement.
{"property": "how strain changes a point defect's energies", "host": "bixbyite In2O3", "formula": "In2O3", "defect": "Hf on a site of In paired with an interstitial F", "symbol": "Hf_In–F_i", "method": "Plane-wave PAW DFT, in a supercell of 160 sites with one k-point away from Γ, Gaussian smearing of 0.01 eV and no symmetry, at 0 K and without vibrations, dispersion or spin–orbit coupling. Each charge starts from its own lowest site, structure and spin, which a search of many sites, rebonded shapes and random moves had found in r²SCAN and HSE06, without strain and with an older build. HSE06 relaxed the atoms to 0.005 eV/Å without strain, and to 0.01 at each strain of the series. DD-r²SCAN and r²SCAN each moved the atoms again, without strain. Each method has its own lattice and elastic constants, and its cutoff's middle is 510 eV in HSE06, 570 eV in DD-r²SCAN and 570 eV in r²SCAN. DD-r²SCAN is a dielectric-dependent global hybrid on r²SCAN, whose 23.2% of exact exchange is the inverse of r²SCAN's optical permittivity. Each relaxed cell was searched for lower electronic states. A strained one starts from the unstrained structure and magnetic order, so another form may come lower under strain. Dipoles come from the stress less the perfect supercell's, averaged over the defect's own symmetry.", "known_error": "Against measurements, and as a share of their mean size, HSE06 missed the volumes of 12 dopants in Si, Ge, GaAs and diamond by 20% on average, the pressure shifts of 16 levels in Si, Ge, GaAs and InP by 19%, and the traceless dipoles of 6 defects in Si and diamond by 26%, with every clear sign right. Most of those levels' shifts are largely the band's own. No other host was checked, and so no oxide or nitride.", "definitions": "Strain and stress are positive in tension. The conventional cell's a lies along x and its b in the plane of x and y, and tensors are listed as xx, yy, zz, yz, xz and xy. The elastic dipole is minus the formation energy's slope in the strain, with the atoms' chemical potentials fixed. The relaxation volume is that energy's slope in the pressure, where 1 Å³ is 6.24 meV/GPa. It's the crystal's change of volume at a fixed number of sites. An atom's listed neighbours are only its nearest, and may leave out bonds that are over about a tenth longer. Under biaxial strain the crystal is a film on the named plane with a free face, and under uniaxial stress a bar along the named direction with free sides, both by linear elasticity. Slopes are for the printed orientation under each equivalent plane or direction. The series takes at each sign the one that lowers the energy most, as if the defect could turn. The values hold only for the printed form and its copies under the host's symmetry. Any form on an unlike site or along an unlike bond wasn't strained, though it can lie close in energy and have slopes of the other sign.", "notes": ["By the search it can also take the charge +1, at which it wasn't strained."], "host_crystal": {"space_group": "Ia-3", "a_b_c_Å": {"HSE06": [10.139, 10.139, 10.139], "DD-r²SCAN": [10.079, 10.079, 10.079], "r²SCAN": [10.157, 10.157, 10.157]}, "volume_per_atom_Å3": {"HSE06": 13.03, "DD-r²SCAN": 12.8, "r²SCAN": 13.1}, "bulk_modulus_GPa": {"HSE06": 171, "DD-r²SCAN": 186, "r²SCAN": 169}, "elastic_constants_in_HSE06_GPa": {"C11": 260, "C12": 127, "C44": 67}, "band_gap_eV": {"HSE06": 2.64, "DD-r²SCAN": 3.67, "r²SCAN": 1.67}, "gap_under_pressure_meV_per_GPa": {"HSE06": 37.1, "DD-r²SCAN": 35.6, "r²SCAN": 33.7}}, "states": [{"charge": 0, "net_spin_μB": 0, "structure_in_HSE06": {"point_group_within_0.1_Å": "1", "in_words": "One Hf has 6 O at 2.06 to 2.19 Å and 1 F at 2.10 Å, and lies on a site of In, which in the perfect crystal has 6 neighbours at a mean 2.19 Å. One F lies between the sites, with 1 Hf at 2.10 Å, 2 In at 2.21 to 2.27 Å and 3 O at 2.36 to 2.42 Å. The host's other largest moves are O by 0.40 Å.", "nearest_atoms_Å": ["F 0.40 0.74 0.64", "Hf -0.40 -0.74 -0.64", "O -1.82 -0.13 0.73", "O 0.61 -1.82 0.85", "O -1.58 0.59 -1.87", "O 1.15 0.46 -1.58", "O -1.94 -2.11 -1.39", "O 0.71 -2.20 -1.84", "In -0.75 1.75 2.23", "In 2.02 2.04 -0.28", "O 0.73 3.03 1.35"]}, "Bader_charges_and_volumes_in_HSE06": "Hf +2.79 e and 9.8 Å³; F -0.81 e and 10.2 Å³; the perfect host's In +1.97 e and 12.1 Å³; the perfect host's O -1.32 e and 13.6 Å³", "elastic_dipole_eV": {"HSE06": [5.2, 5.0, 5.5, 1.6, -1.7, 1.6], "DD-r²SCAN": [5.4, 5.1, 5.6, 1.5, -1.8, 1.5], "r²SCAN": [4.6, 4.3, 4.8, 1.4, -1.7, 1.3]}, "relaxation_volume_Å3": {"HSE06": 4.9, "DD-r²SCAN": 4.6, "r²SCAN": 4.3}, "slopes_of_the_formation_energy": {"meV_per_%_of_biaxial_strain": {"(0 0 1)": {"HSE06": -49, "DD-r²SCAN": -49, "r²SCAN": -41}, "(0 1 0)": {"HSE06": -59, "DD-r²SCAN": -58, "r²SCAN": -51}, "(1 0 0)": {"HSE06": -54, "DD-r²SCAN": -53, "r²SCAN": -46}}, "meV_per_%_of_strain_under_uniaxial_stress": {"[1 1 0]": {"HSE06": -37, "DD-r²SCAN": -36, "r²SCAN": -31}, "[1 -1 0]": {"HSE06": 4, "DD-r²SCAN": 2, "r²SCAN": 4}, "[1 0 -1]": {"HSE06": -42, "DD-r²SCAN": -44, "r²SCAN": -40}, "[1 0 1], [0 1 -1]": {"HSE06": 3, "DD-r²SCAN": 3, "r²SCAN": 4}, "[0 1 1]": {"HSE06": -39, "DD-r²SCAN": -38, "r²SCAN": -34}}}}], "agreement_of_the_methods": "Each of the defect's volumes and slopes has 3 methods. Of the 7 that aren't close to zero, they agree on every sign, and their range is a median 14% of the largest size.", "series_in_HSE06": {"hydrostatic_pressure": {"volume_change_%": [-1.5, 0.0, 1.5], "pressure_GPa": [2.66, 0.0, -2.47], "band_gap_eV": [2.734, 2.637, 2.543], "charge_0": {"change_in_formation_energy_meV": [80, 0, -77], "mean_distance_from_Hf_to_its_6_nearest_O_Å": [2.139, 2.146, 2.154], "mean_distance_from_F_to_its_1_nearest_Hf_Å": [2.1, 2.105, 2.11]}}, "biaxial_strain_on_(0 0 1)_unless_another_is_named": {"strain_%": [-2.0, -1.0, 0.0, 1.0, 2.0], "stress_GPa": [-5.54, -2.7, 0.0, 2.56, 4.99], "volume_change_per_unit_strain": 1.02, "band_gap_eV": [2.72, 2.685, 2.637, 2.558, 2.467], "charge_0": {"plane": ["(0 0 1)", "(0 0 1)", null, "(0 1 0)", "(0 1 0)"], "change_in_formation_energy_meV": [127, 56, 0, -52, -93], "mean_distance_from_Hf_to_its_6_nearest_O_Å": [2.135, 2.14, 2.146, 2.152, 2.158], "mean_distance_from_F_to_its_1_nearest_Hf_Å": [2.096, 2.101, 2.105, 2.1, 2.094]}}, "uniaxial_stress_along_[1 1 0]_unless_another_is_named": {"strain_%": [-1.0, 0.0, 1.0], "stress_GPa": [-1.81, 0.0, 1.74], "volume_change_per_unit_strain": 0.35, "band_gap_eV": [2.654, 2.637, 2.612], "charge_0": {"direction": ["[1 -1 0]", null, "[1 0 -1]"], "change_in_formation_energy_meV": [-4, 0, -40], "mean_distance_from_Hf_to_its_6_nearest_O_Å": [2.144, 2.146, 2.149], "mean_distance_from_F_to_its_1_nearest_Hf_Å": [2.106, 2.105, 2.097]}}}, "run_times": ["HSE06 relaxation and search for lower states of the perfect supercell, in the DFT code (160 atoms): 33 s on one H200.", "HSE06 relaxation and search for lower states, in the DFT code (161 atoms): 35 s on one H100.", "HSE06 relaxations and searches for lower states under strain of the perfect supercell, in the DFT code (160 atoms): 53 s on one H100.", "HSE06 relaxations and searches for lower states under strain of the perfect supercell, in the DFT code, 4 runs (160 atoms): 68 to 116 s each on one H200.", "HSE06 relaxations and searches for lower states under strain, in the DFT code (161 atoms): 232 s on one H100.", "DD-r²SCAN relaxation and search for lower states of the perfect supercell, in the DFT code (160 atoms): 50 s on one H100.", "DD-r²SCAN relaxation and search for lower states, in the DFT code (161 atoms): 47 s on one H100.", "r²SCAN relaxation and search for lower states of the perfect supercell, in the DFT code (160 atoms): 91 s on 16 vCPUs (AMD EPYC).", "r²SCAN relaxation and search for lower states, in the DFT code (161 atoms): 207 s on 16 vCPUs (Intel Xeon 6975P-C)."]}